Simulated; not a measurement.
{"series": "Local modes of C_O–Ti_Hf(+2) across hosts", "what_changes": "the host", "about": "These values are gathered from the members' own records, and the series may have further members that aren't given here. A pair of members is compared in the methods that have both. The methods disagree on it if two put it in opposite orders, each by more than any stated margin, and it's otherwise too close to tell if one is within that margin. Signs are counted likewise. A percentage is null where the mean size is within the margin. Agreement between methods doesn't show that they're right.", "quantities": [{"quantity": "the harmonic wavenumber of the highest local vibrational mode of the defect's light atoms and their neighbours, in cm⁻¹", "methods_and_checks": ["Plane-wave PAW DFT in VASP, by finite displacements, in cells of 64 to 224 sites. Each method relaxes the defect itself, on one fixed lattice. A mode counts as local only outside the host's phonon bands, so a defect with none may still vibrate faster than one whose mode lies in a gap between them. Another method's value is for the mode that is highest in r²SCAN, though it may not be that method's own highest. It's r²SCAN's value times their ratio, which may be from a smaller cell or fewer k-points. A small v is a vacancy. For modes of heavier atoms, r²SCAN passed a check against 45 measured lines in semiconductors, with none in an oxide. It found no mode for one. Its harmonic values of the rest were 2.0% off on average and 9% at worst, and its changes between defects in one host were 8% off, with the right sign in 269 of the 270 that were over 3%. HSE06 was about 2% off, and PBEsol and RPBE 3 to 4% too low."], "members": [{"member": "Hf₀.₅Zr₀.₅O₂ in hafnia's polar orthorhombic form, with Hf and Zr in alternate (001) planes", "note": "In r²SCAN it lies 22% above the host's phonon bands. The light atom with the largest share is C (72%), which is nearest to O at 1.46 Å and O at 1.47 Å.", "r²SCAN": 953.0, "HSE06": 998.0, "PBEsol": 954.0, "RPBE": 939.0}, {"member": "monoclinic HfO₂", "note": "In r²SCAN it lies 10% above the host's phonon bands. The light atom with the largest share is C (70%), which is nearest to O at 1.47 Å and O at 1.49 Å.", "r²SCAN": 900.0, "HSE06": 957.0, "PBEsol": 898.0, "RPBE": 894.0}, {"member": "polar orthorhombic HfO₂", "note": "In r²SCAN it lies 21% above the host's phonon bands. The light atom with the largest share is C (73%), which is nearest to O at 1.46 Å and O at 1.48 Å.", "r²SCAN": 953.0, "HSE06": 997.0, "PBEsol": 953.0, "RPBE": 940.0}], "agreement": {"margin": 10.0, "all methods": {"on_each_member's_sign": {"agree": 3, "disagree": 0}, "on_each_pair's_order": {"agree": 2, "disagree": 0, "too_close_to_tell": 1}}, "HSE06 against r²SCAN": {"on_each_member's_sign": {"agree": 3, "disagree": 0}, "on_each_pair's_order": {"agree": 2, "disagree": 0, "too_close_to_tell": 1}, "mean_difference": 48.7, "mean_absolute_difference_as_percent_of_the_mean_size": 5.2, "mean_absolute_difference_in_changes_between_members_as_percent_of_their_mean_size": 24.5}, "PBEsol against r²SCAN": {"on_each_member's_sign": {"agree": 3, "disagree": 0}, "on_each_pair's_order": {"agree": 2, "disagree": 0, "too_close_to_tell": 1}, "mean_difference": -0.333, "mean_absolute_difference_as_percent_of_the_mean_size": 0.1, "mean_absolute_difference_in_changes_between_members_as_percent_of_their_mean_size": 5.7}, "RPBE against r²SCAN": {"on_each_member's_sign": {"agree": 3, "disagree": 0}, "on_each_pair's_order": {"agree": 2, "disagree": 0, "too_close_to_tell": 1}, "mean_difference": -11.0, "mean_absolute_difference_as_percent_of_the_mean_size": 1.2, "mean_absolute_difference_in_changes_between_members_as_percent_of_their_mean_size": 15.1}}}]}